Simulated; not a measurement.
{"material": "F-43m BP(110) on R-3c GaBO₃(10-11)", "family": "junctions of semiconductors and insulators", "design": {"substrate": "GaBO3", "film": "BP", "fit": 1}, "method": "One abrupt interface between two stoichiometric slabs in vacuum, at 0 K, with the film strained to the substrate. Indices are on the axes of each space group's standard setting. Each crystal was relaxed beforehand in r²SCAN+rVV10 in VASP. The learned potential PET-MAD ranked its faces and endings, and with D3 chose the arrangement, and but for magnetic metals and some other magnets set the film's thinning and inner displacements and each slab's far face, which DFT holds as they are. r²SCAN+rVV10 in our DFT code (PAW, 480 eV, dipole correction) relaxed up to 6 Å on each side of the interface, and the same atoms of each slab alone, for up to three pairs of endings. The values are those of the pair with the highest work of separation less the cost of its two cuts, which is the potential's less what the bare slabs gain in DFT. Band edges are those of the unstrained bulk crystals in HSE06, plus any spin–orbit shift from r²SCAN in VASP, lined up by the atoms' potentials in each slab's middle, and followed to the interface along any field there.", "check_against_measurements": {"summary": "The valence offsets were compared with published measurements on 103 pairs, whatever face was measured, and the conduction offsets on 40, many of them derived from measured gaps. They were 0.91 and 0.93 eV off (root mean square). Half of the valence offsets were within 0.38 eV, but 19 missed by over 1 eV, and the worst by 3.9 eV. Sorted afterwards, those with a face that is said to be made neutral by a partly filled plane, or with a warning of a field, did no better than predicting no change, and those with a gap of over 6 eV were about 1.2 eV off. The work and the dipole are unchecked. About a fifth of the library was added after this comparison: most of its magnets, ordered alloys and semimetals, every crystal of over 24 atoms, and those with Pr, Nd or a noble gas.", "properties": {"valence offset": {"bar": "missed, with a mean error in a change of 0.92 eV, against a bar of 0.35 and 1.76 for predicting no change", "least_change_taken_as_resolved": "0.95 eV"}, "conduction offset": {"bar": "missed, with a mean error in a change of 0.70 eV, against a bar of 0.35 and 1.42 for predicting no change", "least_change_taken_as_resolved": "0.95 eV"}}}, "known_limit": "Our DFT code often warns that a k-mesh, which is shifted off Γ, lacks the crystal's symmetry. For 107 bulk crystals with that warning, the HSE06 gaps were within 0.1 eV of VASP's. Its effect on the slabs is untested.", "warnings": ["Nothing tests how far the two crystals would react in time, or whether this interface could be grown. Other faces, endings or oxygen contents can give very different values."], "caution": "Some of these results are doubtful; see the notes after them.", "substrate": {"formula": "GaBO3", "space_group": "R-3c", "lattice_lengths_A": [4.572, 4.572, 14.143], "face": "(10-11)", "cells_in_the_ending": 2, "outer_planes_before_relaxing": "GaO₂, B₂O₂ at 1.1 Å, Ga₂O₂ at 2.0 Å, O₂ at 2.3 Å", "on_the_relaxed_bare_face": "each element's outermost atom lies at a depth of 0.0 Å for O, 0.5 Å for Ga and 1.0 Å for B", "hse06_gap_eV": 6.31, "r2scan_rvv10_gap_without_spin_orbit_coupling_eV": 5.06, "spin_orbit_coupling_included": true, "bare_ionisation_energy_eV": 8.98, "bare_electron_affinity_eV": 2.67}, "film": {"formula": "BP", "space_group": "F-43m", "lattice_lengths_A": [4.527, 4.527, 4.527], "face": "(110)", "cells_in_the_ending": 1, "outer_planes_before_relaxing": "BP, BP at 1.6 Å", "on_the_relaxed_bare_face": "each element's outermost atom lies at a depth of 0.0 Å for P and 0.5 Å for B", "note": "The lattice lengths are the unstrained crystal's, and the bare levels the strained film's.", "hse06_gap_eV": 1.95, "r2scan_rvv10_gap_without_spin_orbit_coupling_eV": 1.38, "spin_orbit_coupling_included": false, "bare_ionisation_energy_eV": 6.21, "bare_electron_affinity_eV": 4.26}, "fit": "3 cells of BP(110) on 2 of GaBO₃(10-11), with [001] along [1-210], in 44.8 Å² and 174 atoms; the film is strained by +2.0% and +1.0% in the plane and −0.2% along its normal", "values": {"valence_offset_eV": 3.6, "conduction_offset_eV": -0.75, "work_of_separation_J_per_m2": 1.24, "shortest_distance_across_A": 1.46, "interface_dipole_eV": 0.83, "alignment": "straddling (type I), with the lower conduction edge in BP and the higher valence edge in BP"}, "standard_errors": {}, "definitions": {"valence_offset_eV": "The film's valence edge less the substrate's.", "conduction_offset_eV": "The film's conduction edge less the substrate's.", "work_of_separation_J_per_m2": "The energy to part the interface into two relaxed slabs, with the film still strained.", "shortest_distance_across_A": "The shortest distance between an atom of the substrate and one of the film.", "interface_dipole_eV": "How far joining raises the film's levels against the substrate's, from where a common vacuum level puts them."}, "search": ["the learned potential PET-MAD, with D3's dispersion, relaxed 32 placings, and has a work of separation of 1.38 J/m² for this one", "GaBO₃(10-11) is made neutral by a partly filled outer plane, and ends, before relaxing and in 2 cells of its face, in GaO₂, B₂O₂ at 1.1 Å, Ga₂O₂ at 2.0 Å, O₂ at 2.3 Å", "BP ends, before relaxing and in one cell of its face, in BP, BP at 1.6 Å"], "other_endings": [], "bonding": "shortest distance across 1.46 Å (B–O, the film's atom first); contacts within 1.17 times their covalent radii and 0.7 Å of both atoms' shortest: B–O 2.2 per nm² at 1.46 Å, P–O 2.2 per nm² at 1.64 Å, B–Ga 2.2 per nm² at 2.11 Å, P–Ga 2.2 per nm² at 2.45 Å", "structure": {"cell_A": [[4.572, 0.0, 0.0], [0.0, 9.791, 0.0], [0.0, 0.0, 53.76]], "symbols": "O O Ga B O B O O O Ga Ga O O B O B O O O Ga Ga O O B O B O O O Ga Ga O O B O B O O O Ga Ga O O B O B O O O Ga Ga O O B O B O O O Ga Ga O O B O B O O O Ga Ga O O B O B O O O Ga Ga O O B O B O Ga O O B P B P B P B P B P B P B P B P B P B P B P B P B P B P B P B P B P B P B P B P B P B P B P B P B P B P B P B P B P B P B P B P B P B P B P B P B P B P B P B P B P B P", "substrate_atoms": 90, "positions_from_the_learned_potential_A": [[2.99, 3.42, 6.96], [0.84, 0.98, 7.39], [4.53, 2.6, 7.49], [2.36, 4.02, 8.01], [0.97, 4.11, 7.99], [0.04, 0.03, 8.09], [3.33, 9.54, 7.83], [3.75, 1.95, 9.09], [1.5, 6.59, 8.86], [0.04, 5.53, 9.21], [2.28, 0.59, 9.1], [3.03, 4.42, 9.16], [0.72, 9.32, 9.21], [4.55, 2.18, 10.16], [1.34, 2.19, 10.04], [2.2, 7.0, 9.93], [3.59, 7.07, 9.91], [0.69, 4.74, 10.83], [2.99, 9.69, 10.8], [2.29, 3.62, 11.01], [4.56, 8.49, 10.91], [3.89, 2.5, 11.31], [1.57, 7.35, 11.15], [0.0, 5.1, 11.98], [3.2, 5.13, 11.91], [2.29, 0.21, 11.96], [0.91, 0.22, 11.93], [1.6, 2.86, 12.72], [3.88, 7.76, 12.72], [2.29, 6.59, 12.91], [4.57, 1.69, 12.91], [0.69, 5.42, 13.11], [2.97, 0.52, 13.11], [2.29, 3.18, 13.87], [3.66, 3.18, 13.87], [4.57, 8.08, 13.87], [1.38, 8.08, 13.87], [2.97, 5.84, 14.62], [0.69, 0.95, 14.62], [4.57, 4.68, 14.82], [2.29, 9.57, 14.82], [1.6, 3.51, 15.02], [3.88, 8.4, 15.02], [2.29, 6.17, 15.77], [0.91, 6.17, 15.77], [4.57, 1.27, 15.77], [3.19, 1.27, 15.77], [3.88, 3.93, 16.53], [1.6, 8.83, 16.53], [4.57, 7.66, 16.73], [2.29, 2.76, 16.73], [2.97, 6.49, 16.92], [0.69, 1.59, 16.92], [4.57, 4.25, 17.68], [1.38, 4.25, 17.68], [2.29, 9.15, 17.68], [3.66, 9.15, 17.68], [0.69, 6.91, 18.44], [2.97, 2.02, 18.44], [2.29, 5.74, 18.63], [4.57, 0.85, 18.63], [3.88, 4.57, 18.83], [1.6, 9.47, 18.83], [4.56, 7.25, 19.55], [3.19, 7.21, 19.61], [2.28, 2.37, 19.55], [0.91, 2.34, 19.6], [1.59, 5.01, 20.45], [3.87, 0.09, 20.37], [2.27, 8.77, 20.55], [0.01, 3.83, 20.54], [0.69, 7.58, 20.69], [2.98, 2.73, 20.68], [2.26, 5.27, 21.62], [3.64, 5.31, 21.65], [4.5, 0.42, 21.57], [1.32, 0.4, 21.58], [2.89, 7.93, 22.28], [0.68, 3.01, 22.26], [4.52, 6.91, 22.27], [2.32, 1.9, 22.27], [1.53, 5.55, 22.77], [3.8, 0.79, 22.65], [2.13, 7.88, 23.43], [0.8, 8.02, 23.45], [4.47, 3.01, 23.38], [3.14, 3.14, 23.45], [1.99, 5.2, 24.57], [2.76, 7.39, 24.58], [0.66, 2.99, 24.6], [1.33, 6.14, 46.34], [2.26, 4.5, 46.8], [3.38, 4.5, 45.1], [4.48, 6.14, 45.09], [1.11, 6.14, 43.48], [2.24, 4.51, 43.49], [3.39, 4.51, 41.89], [4.52, 6.14, 41.89], [1.1, 6.14, 40.29], [2.24, 4.51, 40.29], [3.39, 4.51, 38.7], [4.52, 6.14, 38.7], [1.1, 6.14, 37.1], [2.24, 4.51, 37.1], [3.39, 4.51, 35.5], [4.52, 6.14, 35.5], [1.1, 6.14, 33.91], [2.24, 4.51, 33.91], [3.39, 4.51, 32.31], [4.52, 6.14, 32.31], [1.11, 6.14, 30.73], [2.23, 4.51, 30.73], [3.4, 4.51, 29.16], [4.53, 6.15, 29.14], [1.13, 6.14, 27.58], [2.24, 4.52, 27.59], [3.36, 4.6, 26.04], [0.07, 6.07, 25.97], [1.33, 9.4, 46.34], [2.26, 7.77, 46.8], [3.38, 7.77, 45.1], [4.48, 9.4, 45.09], [1.11, 9.4, 43.48], [2.24, 7.77, 43.49], [3.39, 7.77, 41.89], [4.52, 9.4, 41.89], [1.1, 9.4, 40.29], [2.24, 7.77, 40.29], [3.39, 7.77, 38.7], [4.52, 9.4, 38.7], [1.1, 9.4, 37.1], [2.24, 7.77, 37.1], [3.39, 7.77, 35.5], [4.52, 9.4, 35.5], [1.1, 9.4, 33.91], [2.24, 7.77, 33.91], [3.39, 7.77, 32.31], [4.52, 9.4, 32.31], [1.1, 9.4, 30.71], [2.24, 7.78, 30.7], [3.4, 7.78, 29.09], [4.53, 9.4, 29.09], [1.1, 9.38, 27.47], [2.27, 7.76, 27.47], [3.47, 7.7, 25.8], [4.49, 9.43, 25.88], [1.33, 2.87, 46.34], [2.26, 1.24, 46.8], [3.38, 1.24, 45.1], [4.48, 2.87, 45.09], [1.11, 2.87, 43.48], [2.24, 1.24, 43.49], [3.39, 1.24, 41.89], [4.52, 2.87, 41.89], [1.1, 2.87, 40.29], [2.24, 1.24, 40.29], [3.39, 1.24, 38.7], [4.52, 2.87, 38.7], [1.1, 2.87, 37.1], [2.24, 1.24, 37.1], [3.39, 1.24, 35.5], [4.52, 2.87, 35.5], [1.1, 2.87, 33.91], [2.24, 1.24, 33.91], [3.39, 1.24, 32.31], [4.52, 2.87, 32.31], [1.11, 2.87, 30.72], [2.24, 1.24, 30.71], [3.38, 1.24, 29.11], [4.51, 2.87, 29.13], [1.09, 2.91, 27.52], [2.17, 1.24, 27.5], [3.56, 1.21, 26.22], [4.37, 2.95, 25.99]], "relaxed_positions_A": [[2.99, 3.42, 6.96], [0.84, 0.98, 7.39], [4.53, 2.6, 7.49], [2.36, 4.02, 8.01], [0.97, 4.11, 7.99], [0.04, 0.03, 8.09], [3.33, 9.54, 7.83], [3.75, 1.95, 9.09], [1.5, 6.59, 8.86], [0.04, 5.53, 9.21], [2.28, 0.59, 9.1], [3.03, 4.42, 9.16], [0.72, 9.32, 9.21], [4.55, 2.18, 10.16], [1.34, 2.19, 10.04], [2.2, 7.0, 9.93], [3.59, 7.07, 9.91], [0.69, 4.74, 10.83], [2.99, 9.69, 10.8], [2.29, 3.62, 11.01], [4.56, 8.49, 10.91], [3.89, 2.5, 11.31], [1.57, 7.35, 11.15], [0.0, 5.1, 11.98], [3.2, 5.13, 11.91], [2.29, 0.21, 11.96], [0.91, 0.22, 11.93], [1.6, 2.86, 12.72], [3.88, 7.76, 12.72], [2.29, 6.59, 12.91], [4.57, 1.69, 12.91], [0.69, 5.42, 13.11], [2.97, 0.52, 13.11], [2.29, 3.18, 13.87], [3.66, 3.18, 13.87], [4.57, 8.08, 13.87], [1.38, 8.08, 13.87], [2.97, 5.84, 14.62], [0.69, 0.95, 14.62], [4.57, 4.68, 14.82], [2.29, 9.57, 14.82], [1.6, 3.51, 15.02], [3.88, 8.4, 15.02], [2.29, 6.17, 15.77], [0.91, 6.17, 15.77], [4.57, 1.27, 15.77], [3.19, 1.27, 15.77], [3.88, 3.93, 16.53], [1.6, 8.83, 16.53], [4.57, 7.66, 16.73], [2.29, 2.76, 16.73], [2.97, 6.49, 16.92], [0.69, 1.59, 16.92], [4.57, 4.25, 17.68], [1.38, 4.25, 17.68], [2.29, 9.15, 17.68], [3.66, 9.15, 17.68], [0.69, 6.91, 18.44], [2.97, 2.02, 18.44], [2.29, 5.74, 18.63], [4.57, 0.85, 18.63], [3.88, 4.57, 18.83], [1.6, 9.47, 18.83], [4.55, 7.24, 19.55], [3.18, 7.21, 19.6], [2.28, 2.37, 19.55], [0.91, 2.35, 19.58], [1.59, 5.01, 20.43], [3.87, 0.09, 20.34], [2.27, 8.77, 20.57], [0.01, 3.83, 20.58], [0.68, 7.58, 20.68], [2.97, 2.73, 20.68], [2.25, 5.28, 21.62], [3.64, 5.31, 21.64], [4.51, 0.42, 21.55], [1.33, 0.41, 21.55], [2.9, 7.93, 22.25], [0.69, 3.0, 22.25], [4.54, 6.91, 22.29], [2.33, 1.9, 22.29], [1.52, 5.57, 22.75], [3.8, 0.76, 22.62], [2.15, 7.92, 23.43], [0.82, 8.05, 23.41], [4.49, 3.01, 23.4], [3.16, 3.12, 23.45], [1.94, 5.31, 24.63], [2.78, 7.46, 24.58], [0.68, 3.03, 24.6], [1.34, 6.21, 46.37], [2.27, 4.58, 46.82], [3.39, 4.58, 45.13], [4.49, 6.21, 45.11], [1.12, 6.21, 43.51], [2.25, 4.58, 43.52], [3.4, 4.58, 41.92], [4.53, 6.21, 41.92], [1.11, 6.21, 40.32], [2.25, 4.58, 40.32], [3.4, 4.58, 38.72], [4.53, 6.21, 38.72], [1.11, 6.21, 37.13], [2.25, 4.58, 37.13], [3.4, 4.58, 35.53], [4.53, 6.21, 35.53], [1.11, 6.21, 33.93], [2.25, 4.58, 33.93], [3.4, 4.58, 32.34], [4.53, 6.21, 32.34], [1.11, 6.22, 30.75], [2.25, 4.58, 30.75], [3.41, 4.58, 29.18], [4.54, 6.23, 29.16], [1.14, 6.22, 27.6], [2.26, 4.61, 27.62], [3.37, 4.66, 26.03], [0.08, 6.15, 25.99], [1.34, 9.47, 46.37], [2.27, 7.84, 46.82], [3.39, 7.84, 45.13], [4.49, 9.47, 45.11], [1.12, 9.47, 43.51], [2.25, 7.84, 43.52], [3.4, 7.84, 41.92], [4.53, 9.47, 41.92], [1.11, 9.47, 40.32], [2.25, 7.84, 40.32], [3.4, 7.84, 38.72], [4.53, 9.47, 38.72], [1.11, 9.47, 37.13], [2.25, 7.84, 37.13], [3.4, 7.84, 35.53], [4.53, 9.47, 35.53], [1.11, 9.47, 33.93], [2.25, 7.84, 33.93], [3.4, 7.84, 32.34], [4.53, 9.47, 32.34], [1.11, 9.48, 30.73], [2.25, 7.85, 30.73], [3.4, 7.86, 29.11], [4.54, 9.47, 29.11], [1.1, 9.47, 27.49], [2.29, 7.84, 27.47], [3.5, 7.8, 25.8], [4.59, 9.52, 25.77], [1.34, 2.94, 46.37], [2.27, 1.31, 46.82], [3.39, 1.31, 45.13], [4.49, 2.95, 45.11], [1.12, 2.94, 43.51], [2.25, 1.31, 43.52], [3.4, 1.31, 41.92], [4.53, 2.94, 41.92], [1.11, 2.94, 40.32], [2.25, 1.31, 40.32], [3.4, 1.31, 38.72], [4.53, 2.94, 38.72], [1.11, 2.94, 37.13], [2.25, 1.31, 37.13], [3.4, 1.31, 35.53], [4.53, 2.94, 35.53], [1.11, 2.94, 33.93], [2.25, 1.31, 33.93], [3.4, 1.31, 32.34], [4.53, 2.94, 32.34], [1.12, 2.95, 30.73], [2.25, 1.31, 30.73], [3.4, 1.31, 29.13], [4.52, 2.95, 29.14], [1.1, 2.99, 27.53], [2.18, 1.31, 27.52], [3.59, 1.26, 26.26], [4.4, 3.01, 26.01]], "largest_force_eV_per_A": 0.063}, "notes_on_the_results": {"warnings": ["GaBO₃'s bare levels, and so the dipole, are those of its partly filled plane, and may be far from a real surface's. So may the line-up, where the crystals hardly bond.", "Alone, the slab of GaBO₃ has rearranged, moving an atom of O by 2.2 Å. Its bare levels are that slab's, and the work is measured against it."]}, "run_times": ["structure search with the learned potential PET-MAD and D3 (174 atoms): 830 s on 16 vCPUs (AMD EPYC).", "r²SCAN+rVV10 potentials and edges of a bulk crystal in our DFT code, 2 runs (2 to 10 atoms): 4 to 6 s each on 16 vCPUs (AMD EPYC, Intel Xeon).", "HSE06 band edges of a bulk crystal in our DFT code, 2 runs (2 to 10 atoms): 7 to 15 s each on 16 vCPUs (Intel Xeon).", "r²SCAN+rVV10 relaxation of a slab in our DFT code, 3 runs (84 to 174 atoms): 47 to 954 s each on 16 vCPUs (AMD EPYC, Intel Xeon).", "r²SCAN+rVV10 single point of a slab in our DFT code, 3 runs (84 to 174 atoms): 34 to 88 s each on 16 vCPUs (AMD EPYC)."]}